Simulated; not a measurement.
{"formula": "YMgGaGe2", "space_group": "P3m1", "property": "plasma frequency and Fermi velocity", "method": {"name": "r²SCAN", "program": "The DFT code and BoltzTraP2 26.3.1", "known_error": "In our tests on 28 metals, its plasma frequencies missed the measured ones by 13% in the median and were mostly too high, most of all in the magnets Fe and FeSn, at 1.7 and 2.6 times the measured."}, "notes": ["BoltzTraP2 interpolated the bands from 1648 irreducible k-points. The sums over the Fermi surface are at 300 K, without spin–orbit coupling. The plasma frequency is Drude's, unscreened. All electrons are taken to have one mean free path λ, which isn't calculated. Correlations that make electrons heavier are left out."], "structure": {"cell": {"a": 4.259, "c": 6.911}, "sites": [["Y", "1a", 0, 0, 0], ["Mg", "1b", "1/3", "2/3", 0.359], ["Ga", "1c", "2/3", "1/3", 0.6199], ["Ge", "1b", "1/3", "2/3", 0.7521], ["Ge", "1c", "2/3", "1/3", 0.2367]], "relaxed_in": "r²SCAN", "starting_structure": "a guess, made by putting other elements into another crystal's structure, and relaxing or resizing it with learned potentials"}, "values": {"plasma_frequency_eV": 1.71, "rms_fermi_velocity_1e5_m_per_s": 4.31, "resistivity_times_mean_free_path_1e-16_ohm_m2": 81.2, "lowest_plasma_frequency_eV": 1.62, "highest_plasma_frequency_eV": 1.76, "resistivity_times_mean_free_path_along_best_axis_1e-16_ohm_m2": 74.3, "resistivity_times_mean_free_path_along_worst_axis_1e-16_ohm_m2": 99.8}, "ground_state": {"method": "r²SCAN", "program": "dft", "energy_above_hull_meV_per_atom": 3, "magnetic_order": "none"}, "notes_on_the_results": {"notes": ["The plasma frequency is 1.76 eV in the ab plane and 1.62 along c, with a root mean square of 1.71. On their own k-mesh, these sums have 0.13 states per eV and atom at the Fermi level.", "The resistivity times λ is 74.3 × 10⁻¹⁶ Ω m² in the ab plane and 99.8 along c, with a harmonic mean of 81.2."]}, "run_times": {"this_property": ["r²SCAN single point with band energies, 5 runs (5 atoms, 450 k-points): from 15 s (bands at 94 k-points) to 30 s (bands at 320 k-points) on 4 vCPUs (AMD EPYC), summing to 1.9 min.", "r²SCAN single point with band energies, 2 runs (5 atoms, 450 k-points): 12 s (bands at 619 k-points) and 20 s (bands at 1,648 k-points) on 16 vCPUs (AMD EPYC).", "BoltzTraP2, band interpolation and Boltzmann transport, 4 runs (5 atoms, 4 bands): from 4 s (231 irreducible k-points) to 15 s (1,648 irreducible k-points) on 4 vCPUs, summing to 30 s.", "Together these used 18 vCPU-minutes."]}}